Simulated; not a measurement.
{"material": "P4₂/mnm MgF₂(101) on P4₂/mnm FeF₂(101)", "family": "junctions of semiconductors and insulators", "design": {"substrate": "FeF2", "film": "MgF2", "fit": 1}, "method": "One abrupt interface between two stoichiometric slabs in vacuum, at 0 K, with the film strained to the substrate. Indices are on the axes of each space group's standard setting. Each crystal was relaxed beforehand in r²SCAN+rVV10 in VASP. The learned potential PET-MAD ranked its faces and endings, and with D3 chose the arrangement, and but for magnetic metals and some other magnets set the film's thinning and inner displacements and each slab's far face, which DFT holds as they are. r²SCAN+rVV10 in our DFT code (PAW, 480 eV, dipole correction) relaxed up to 6 Å on each side of the interface, and the same atoms of each slab alone, for up to three pairs of endings. The values are those of the pair with the highest work of separation less the cost of its two cuts, which is the potential's less what the bare slabs gain in DFT. Band edges are those of the unstrained bulk crystals in HSE06, plus any spin–orbit shift from r²SCAN in VASP, lined up by the atoms' potentials in each slab's middle, and followed to the interface along any field there.", "check_against_measurements": {"summary": "The valence offsets were compared with published measurements on 103 pairs, whatever face was measured, and the conduction offsets on 40, many of them derived from measured gaps. They were 0.91 and 0.93 eV off (root mean square). Half of the valence offsets were within 0.38 eV, but 19 missed by over 1 eV, and the worst by 3.9 eV. Sorted afterwards, those with a face that is said to be made neutral by a partly filled plane, or with a warning of a field, did no better than predicting no change, and those with a gap of over 6 eV were about 1.2 eV off. The work and the dipole are unchecked. About a fifth of the library was added after this comparison: most of its magnets, ordered alloys and semimetals, every crystal of over 24 atoms, and those with Pr, Nd or a noble gas.", "properties": {"valence offset": {"bar": "missed, with a mean error in a change of 0.92 eV, against a bar of 0.35 and 1.76 for predicting no change", "least_change_taken_as_resolved": "0.95 eV"}, "conduction offset": {"bar": "missed, with a mean error in a change of 0.70 eV, against a bar of 0.35 and 1.42 for predicting no change", "least_change_taken_as_resolved": "0.95 eV"}}}, "warnings": ["HSE06 can miss a magnet's gap by over 1 eV. It makes those of iron(III)'s and chromium(III)'s oxides too wide, and those of manganese(II)'s compounds too narrow.", "Nothing tests how far the two crystals would react in time, or whether this interface could be grown. Other faces, endings or oxygen contents can give very different values."], "caution": "Some of these results are doubtful; see the notes after them.", "substrate": {"formula": "FeF2", "space_group": "P4_2/mnm", "lattice_lengths_A": [4.618, 4.618, 3.331], "face": "(101)", "cells_in_the_ending": 1, "outer_planes_before_relaxing": "F₂, Fe₂ at 0.8 Å, F₂ at 1.6 Å, F₂ at 2.7 Å", "on_the_relaxed_bare_face": "each element's outermost atom lies at a depth of 0.0 Å for F and 0.8 Å for Fe", "space_group_note": "The group is that without the spins. The cell was relaxed in a magnetic order of lower symmetry.", "hse06_gap_eV": 3.71, "r2scan_rvv10_gap_without_spin_orbit_coupling_eV": 1.29, "spin_orbit_coupling_included": false, "bare_ionisation_energy_eV": 5.98, "bare_electron_affinity_eV": 2.27}, "film": {"formula": "MgF2", "space_group": "P4_2/mnm", "lattice_lengths_A": [4.586, 4.586, 3.027], "face": "(101)", "cells_in_the_ending": 1, "outer_planes_before_relaxing": "F₂, Mg₂ at 0.8 Å, F₂ at 1.5 Å, F₂ at 2.5 Å", "on_the_relaxed_bare_face": "each element's outermost atom lies at a depth of 0.0 Å for F and 0.8 Å for Mg", "note": "The lattice lengths are the unstrained crystal's, and the bare levels the strained film's.", "hse06_gap_eV": 9.63, "r2scan_rvv10_gap_without_spin_orbit_coupling_eV": 8.14, "spin_orbit_coupling_included": false, "bare_ionisation_energy_eV": 10.5, "bare_electron_affinity_eV": 0.86}, "fit": "1 cell of MgF₂(101) on 1 of FeF₂(101), with [010] along [010], in 26.3 Å² and 102 atoms; the film is strained by +3.6% and +0.7% in the plane and −1.4% along its normal", "values": {"valence_offset_eV": -4.62, "conduction_offset_eV": 1.3, "work_of_separation_J_per_m2": 1.69, "shortest_distance_across_A": 1.98, "interface_dipole_eV": -0.11, "alignment": "straddling (type I), with the lower conduction edge in FeF₂ and the higher valence edge in FeF₂"}, "standard_errors": {}, "definitions": {"valence_offset_eV": "The film's valence edge less the substrate's.", "conduction_offset_eV": "The film's conduction edge less the substrate's.", "work_of_separation_J_per_m2": "The energy to part the interface into two relaxed slabs, with the film still strained.", "shortest_distance_across_A": "The shortest distance between an atom of the substrate and one of the film.", "interface_dipole_eV": "How far joining raises the film's levels against the substrate's, from where a common vacuum level puts them."}, "search": ["the learned potential PET-MAD, with D3's dispersion, relaxed 32 placings, and has a work of separation of 1.83 J/m² for this one", "FeF₂ ends, before relaxing and in one cell of its face, in F₂, Fe₂ at 0.8 Å, F₂ at 1.6 Å, F₂ at 2.7 Å", "MgF₂ ends, before relaxing and in one cell of its face, in F₂, Mg₂ at 0.8 Å, F₂ at 1.5 Å, F₂ at 2.5 Å", "the potential has no spin, and was given Zn in place of Fe"], "other_endings": [], "bonding": "shortest distance across 1.98 Å (Mg–F, the film's atom first); contacts within 1.17 times their covalent radii and 0.7 Å of both atoms' shortest: Mg–F 7.6 per nm² at 1.98 Å, F–Fe 7.6 per nm² at 2.09 Å", "magnetism": ["bulk FeF₂ is antiferromagnetic, with 3.7 µB on Fe, which came lowest from 7 collinear starts in VASP's r²SCAN before it was relaxed; longer and non-collinear orders weren't tried, and the real crystal's may differ", "in our DFT code's spheres, which differ from VASP's, its magnetic atoms nearest the interface have 3.4 µB on Fe, against 3.3 µB on Fe at the bare face; inside the slab they have 3.4 µB on Fe", "FeF₂'s cells are counted as magnetic ones, and its slab's moments needn't cancel", "with spins started as in the bulk, the joined cell has 0.0 µB, and its parts 0.0"], "moments_of_the_structures_atoms_bohr_magnetons": [0.01, -0.01, 3.32, -3.32, -0.01, 0.01, -0.03, 0.03, 3.39, -3.39, -0.02, 0.02, -0.01, 0.01, 3.38, -3.38, -0.0, 0.0, -0.0, 0.0, 3.38, -3.38, -0.0, 0.0, -0.0, 0.0, 3.38, -3.38, -0.0, 0.0, -0.0, 0.0, 3.38, -3.38, -0.0, 0.0, -0.0, 0.0, 3.38, -3.38, -0.01, 0.01, -0.01, 0.01, 3.38, -3.38, -0.01, 0.01, -0.01, 0.01, 3.39, -3.39, 0.02, -0.02, -0.0, 0.0, -0.0, 0.0, -0.0, 0.0, -0.0, 0.0, 0.0, -0.0, -0.0, 0.0, 0.0, -0.0, 0.0, -0.0, -0.0, -0.0, -0.0, 0.0, -0.0, 0.0, -0.0, -0.0, -0.0, 0.0, 0.0, -0.0, -0.0, 0.0, 0.0, -0.0, -0.0, 0.0, 0.0, -0.0, 0.0, -0.0, -0.0, 0.0, -0.0, 0.0, 0.0, -0.0, 0.0, -0.0, 0.03, -0.03], "structure": {"cell_A": [[4.618, 0.0, 0.0], [0.0, 5.694, 0.0], [0.0, 0.0, 56.0]], "symbols": "F F Fe Fe F F F F Fe Fe F F F F Fe Fe F F F F Fe Fe F F F F Fe Fe F F F F Fe Fe F F F F Fe Fe F F F F Fe Fe F F F F Fe Fe F F F F Mg Mg F F F F Mg Mg F F F F Mg Mg F F F F Mg Mg F F F F Mg Mg F F F F Mg Mg F F F F Mg Mg F F F F Mg Mg F F", "substrate_atoms": 54, "positions_from_the_learned_potential_A": [[1.36, 2.62, 6.63], [0.94, 5.47, 6.63], [0.15, 3.9, 7.42], [2.15, 1.06, 7.42], [3.24, 5.05, 8.11], [3.69, 2.2, 8.11], [1.39, 0.87, 9.27], [0.92, 3.71, 9.26], [4.58, 2.07, 9.97], [2.35, 4.92, 9.97], [3.22, 3.28, 10.77], [3.71, 0.43, 10.78], [1.39, 4.87, 11.78], [0.92, 2.02, 11.78], [0.0, 0.3, 12.6], [2.31, 3.15, 12.6], [3.23, 1.43, 13.41], [3.7, 4.28, 13.41], [1.39, 2.92, 14.48], [0.92, 0.07, 14.48], [0.0, 4.05, 15.3], [2.31, 1.2, 15.3], [3.23, 5.18, 16.11], [3.7, 2.33, 16.11], [1.39, 0.97, 17.19], [0.92, 3.82, 17.19], [0.0, 2.1, 18.0], [2.31, 4.95, 18.0], [3.23, 3.23, 18.81], [3.7, 0.38, 18.81], [1.39, 4.72, 19.89], [0.92, 1.87, 19.89], [0.0, 0.15, 20.7], [2.31, 3.0, 20.7], [3.23, 1.28, 21.51], [3.7, 4.13, 21.51], [1.39, 2.77, 22.59], [0.92, 5.61, 22.59], [0.0, 3.9, 23.4], [2.31, 1.05, 23.4], [3.23, 5.02, 24.22], [3.7, 2.18, 24.22], [1.41, 0.91, 25.23], [0.91, 3.75, 25.23], [0.0, 2.11, 26.01], [2.31, 4.96, 26.01], [3.23, 3.32, 26.82], [3.7, 0.47, 26.82], [1.4, 4.87, 27.84], [0.91, 2.02, 27.84], [0.0, 0.38, 28.62], [2.31, 3.23, 28.62], [3.22, 1.57, 29.43], [3.72, 4.41, 29.42], [3.65, 2.1, 49.37], [3.29, 4.95, 49.37], [2.46, 0.79, 48.61], [4.48, 3.64, 48.61], [0.94, 5.31, 47.96], [1.38, 2.46, 47.96], [3.7, 3.79, 46.84], [3.24, 0.95, 46.83], [2.29, 2.57, 46.15], [0.03, 5.42, 46.15], [0.91, 1.36, 45.41], [1.4, 4.2, 45.41], [3.72, 5.49, 44.38], [3.22, 2.64, 44.38], [2.31, 4.28, 43.65], [0.0, 1.43, 43.65], [0.91, 3.08, 42.91], [1.41, 0.23, 42.91], [3.72, 1.52, 41.89], [3.22, 4.37, 41.89], [2.31, 0.31, 41.16], [0.0, 3.16, 41.16], [0.91, 4.8, 40.42], [1.41, 1.96, 40.42], [3.72, 3.25, 39.4], [3.22, 0.4, 39.4], [2.31, 2.04, 38.67], [0.0, 4.89, 38.67], [0.91, 0.84, 37.93], [1.41, 3.68, 37.93], [3.72, 4.97, 36.91], [3.22, 2.13, 36.91], [2.31, 3.77, 36.18], [0.0, 0.92, 36.18], [0.91, 2.55, 35.44], [1.4, 5.4, 35.44], [3.71, 1.0, 34.43], [3.23, 3.85, 34.43], [2.31, 5.48, 33.67], [0.0, 2.63, 33.67], [0.92, 4.26, 32.94], [1.4, 1.41, 32.94], [3.7, 2.72, 31.93], [3.24, 5.57, 31.93], [2.31, 1.5, 31.18], [0.0, 4.34, 31.18], [0.94, 0.26, 30.44], [1.38, 3.11, 30.44]], "relaxed_positions_A": [[1.36, 2.62, 6.63], [0.94, 5.47, 6.63], [0.15, 3.9, 7.42], [2.15, 1.06, 7.42], [3.24, 5.05, 8.11], [3.69, 2.2, 8.11], [1.39, 0.87, 9.27], [0.92, 3.71, 9.26], [4.58, 2.07, 9.97], [2.35, 4.92, 9.97], [3.22, 3.28, 10.77], [3.71, 0.43, 10.78], [1.39, 4.87, 11.78], [0.92, 2.02, 11.78], [0.0, 0.3, 12.6], [2.31, 3.15, 12.6], [3.23, 1.43, 13.41], [3.7, 4.28, 13.41], [1.39, 2.92, 14.48], [0.92, 0.07, 14.48], [0.0, 4.05, 15.3], [2.31, 1.2, 15.3], [3.23, 5.18, 16.11], [3.7, 2.33, 16.11], [1.39, 0.97, 17.19], [0.92, 3.82, 17.19], [0.0, 2.1, 18.0], [2.31, 4.95, 18.0], [3.23, 3.23, 18.81], [3.7, 0.38, 18.81], [1.39, 4.72, 19.89], [0.92, 1.87, 19.89], [0.0, 0.15, 20.7], [2.31, 3.0, 20.7], [3.23, 1.28, 21.51], [3.7, 4.13, 21.51], [1.39, 2.77, 22.59], [0.92, 5.61, 22.59], [0.0, 3.9, 23.4], [2.31, 1.05, 23.4], [3.23, 5.02, 24.22], [3.7, 2.18, 24.22], [1.38, 0.93, 25.27], [0.93, 3.78, 25.27], [0.0, 2.1, 26.08], [2.31, 4.94, 26.08], [3.25, 3.27, 26.89], [3.68, 0.42, 26.89], [1.37, 4.84, 27.94], [0.94, 1.99, 27.94], [0.01, 0.32, 28.76], [2.3, 3.16, 28.76], [3.22, 1.45, 29.58], [3.71, 4.29, 29.58], [3.65, 2.06, 49.52], [3.28, 4.9, 49.52], [2.45, 0.75, 48.75], [4.48, 3.6, 48.76], [0.93, 5.26, 48.1], [1.38, 2.42, 48.1], [3.7, 3.74, 46.98], [3.24, 0.9, 46.98], [2.29, 2.52, 46.29], [0.03, 5.37, 46.29], [0.91, 1.31, 45.55], [1.4, 4.16, 45.55], [3.71, 5.44, 44.52], [3.22, 2.59, 44.52], [2.31, 4.23, 43.79], [0.0, 1.39, 43.79], [0.91, 3.03, 43.05], [1.4, 0.18, 43.05], [3.71, 1.47, 42.03], [3.22, 4.32, 42.03], [2.31, 0.27, 41.3], [0.0, 3.12, 41.3], [0.91, 4.76, 40.56], [1.4, 1.91, 40.56], [3.71, 3.2, 39.54], [3.22, 0.35, 39.54], [2.31, 2.0, 38.81], [0.0, 4.84, 38.81], [0.91, 0.79, 38.07], [1.4, 3.64, 38.07], [3.71, 4.93, 37.05], [3.22, 2.08, 37.05], [2.31, 3.72, 36.32], [0.0, 0.88, 36.32], [0.91, 2.51, 35.57], [1.4, 5.35, 35.57], [3.7, 0.96, 34.56], [3.23, 3.8, 34.56], [2.31, 5.43, 33.82], [-0.0, 2.58, 33.82], [0.92, 4.2, 33.08], [1.39, 1.35, 33.08], [3.69, 2.66, 32.07], [3.24, 5.51, 32.07], [2.3, 1.43, 31.33], [0.01, 4.27, 31.33], [0.96, 0.15, 30.61], [1.35, 3.0, 30.61]], "largest_force_eV_per_A": 0.034}, "notes_on_the_results": {"warnings": ["FeF₂'s d shells can be filled in several ways of nearly equal energy, and no lower one was sought, in the bulk or in a slab. Its gap and the work are less sure for that."]}, "run_times": ["structure search with the learned potential PET-MAD and D3 (102 atoms): 141 s on 16 vCPUs (Intel Xeon).", "r²SCAN+rVV10 potentials and edges of a bulk crystal in our DFT code, 2 runs (6 atoms): 3 to 6 s each on 16 vCPUs (AMD EPYC).", "HSE06 band edges of a bulk crystal in our DFT code, 2 runs (6 atoms): 5 to 11 s each on 16 vCPUs (AMD EPYC, Intel Xeon).", "r²SCAN+rVV10 relaxation of a slab in our DFT code, 3 runs (48 to 102 atoms): 33 to 1,815 s each on 16 vCPUs (AMD EPYC).", "r²SCAN+rVV10 single point of a slab in our DFT code, 3 runs (48 to 102 atoms): 20 to 349 s each on 16 vCPUs (AMD EPYC)."]}